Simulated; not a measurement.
{"series": "Wet etching by HF₂⁻, with 1 further water molecule: M(OH)₃–OM(OH)₃", "what_changes": "the element M", "about": "These values are gathered from the members' own records, and the series may have further members that aren't given here. A pair of members is compared in the methods that have both. The methods disagree on it if two put it in opposite orders, each by more than any stated margin, and it's otherwise too close to tell if one is within that margin. Signs are counted likewise. A percentage is null where the mean size is within the margin. Agreement between methods doesn't show that they're right.", "quantities": [{"quantity": "the free-energy barrier at 25 °C, in kJ/mol, as the largest rise from the separate reactants, their complex or an intermediate", "methods_and_checks": ["Each cluster is a free molecule, whose name gives the bond that breaks after a dash, or as atoms 1 and 2 of its SMILES, and one step's rate isn't a film's etch rate. The functionals' values are def2-TZVPD single points by PySCF 2.15.1, in SMD water unless another continuum is named, on B3LYP-D4's structures, which a learned potential proposed, and with B3LYP-D4's vibrations. Any CCSD(T) is Psi4 1.11's DLPNO, with MP2's correction to the basis limit and ωB97M-V's solvation. The separate reactants are the cluster alone, and the etchant with its waters, each at 1 mol/L but for water, which is pure. Every method's barrier is along the path whose top is the lowest found by ωB97M-V, though it may start from a minimum beside that path, and every method's highest free energy is on that same path, which needn't be the lowest by the other methods. These calculations missed their check against measurements. ωB97M-V's barriers are 13 kJ/mol (17%) off on average for molecules in water, and order 49 of 53 clearly different pairs rightly, but its differences are about as far off as the measured ones are large. Against films' etch rates it's 27 kJ/mol (30%) off for Si, Ge and their compounds, and 44 (54%) too low for metals' oxides. It orders only 24 of 35 clear pairs of films rightly, and wrongly makes nitride faster than silica in dilute HF, and Ge slower than Si in H₂O₂.", "The continuum alone hydrates a small ion too weakly, so with few waters the separate reactants lie too high, by tens of kJ/mol where there are none, and the levels above them are too low. The barrier can still be much higher, with so little water to carry a proton or hydrate the group that leaves.", {"for": ["Sn(OH)₃–OSn(OH)₃", "Ti(OH)₃–OTi(OH)₃", "Zr(OH)₃–OZr(OH)₃", "Hf(OH)₃–OHf(OH)₃"], "about": "A metal starts with at most four neighbours here, fewer than it has in many solids, and so may react far more easily than its film. Its levels include its uptake of water, which is taken to be fast, so they aren't like for like with a nonmetal's. It can take up only the case's own few waters, which it shares with any second metal, so it may still have too few."}], "members": [{"member": "Si(OH)₃–OSi(OH)₃", "note": "Associative.", "ωB97M-V": 37.1, "PBE0-D3(BJ)": 44.6, "r²SCAN-D4": 42.6, "LC-ωPBE-D3(BJ)": 39.3, "CCSD(T)": 37.0, "ωB97M-V in C-PCM": 38.4}, {"member": "Ge(OH)₃–OGe(OH)₃", "note": "Associative.", "ωB97M-V": 21.8, "PBE0-D3(BJ)": 27.5, "r²SCAN-D4": 21.3, "LC-ωPBE-D3(BJ)": 27.6, "ωB97M-V in C-PCM": 21.2}, {"member": "Sn(OH)₃–OSn(OH)₃", "note": "Binding first.", "ωB97M-V": 45.1, "PBE0-D3(BJ)": 43.1, "r²SCAN-D4": 46.1, "LC-ωPBE-D3(BJ)": 45.3, "ωB97M-V in C-PCM": 53.1}, {"member": "Ti(OH)₃–OTi(OH)₃", "note": "Binding first.", "ωB97M-V": 44.3, "PBE0-D3(BJ)": 51.0, "r²SCAN-D4": 48.0, "LC-ωPBE-D3(BJ)": 43.4, "ωB97M-V in C-PCM": 55.2}, {"member": "Zr(OH)₃–OZr(OH)₃", "note": "Binding first.", "ωB97M-V": 59.7, "PBE0-D3(BJ)": 53.4, "r²SCAN-D4": 51.8, "LC-ωPBE-D3(BJ)": 56.1, "ωB97M-V in C-PCM": 69.7}, {"member": "Hf(OH)₃–OHf(OH)₃", "note": "Binding first.", "ωB97M-V": 63.0, "PBE0-D3(BJ)": 54.7, "r²SCAN-D4": 55.9, "LC-ωPBE-D3(BJ)": 62.2, "ωB97M-V in C-PCM": 74.5}], "agreement": {"margin": 4.0, "all methods": {"on_each_member's_sign": {"agree": 6, "disagree": 0}, "on_each_pair's_order": {"agree": 10, "disagree": 0, "too_close_to_tell": 5}}, "PBE0-D3(BJ) against ωB97M-V": {"on_each_member's_sign": {"agree": 6, "disagree": 0}, "on_each_pair's_order": {"agree": 10, "disagree": 0, "too_close_to_tell": 5}, "mean_difference": 0.55, "mean_absolute_difference_as_percent_of_the_mean_size": 13.5, "mean_absolute_difference_in_changes_between_members_as_percent_of_their_mean_size": 45.8}, "r²SCAN-D4 against ωB97M-V": {"on_each_member's_sign": {"agree": 6, "disagree": 0}, "on_each_pair's_order": {"agree": 11, "disagree": 0, "too_close_to_tell": 4}, "mean_difference": -0.883, "mean_absolute_difference_as_percent_of_the_mean_size": 9.5, "mean_absolute_difference_in_changes_between_members_as_percent_of_their_mean_size": 36.7}, "LC-ωPBE-D3(BJ) against ωB97M-V": {"on_each_member's_sign": {"agree": 6, "disagree": 0}, "on_each_pair's_order": {"agree": 13, "disagree": 0, "too_close_to_tell": 2}, "mean_difference": 0.483, "mean_absolute_difference_as_percent_of_the_mean_size": 5.0, "mean_absolute_difference_in_changes_between_members_as_percent_of_their_mean_size": 20.9}, "ωB97M-V in C-PCM against ωB97M-V": {"on_each_member's_sign": {"agree": 6, "disagree": 0}, "on_each_pair's_order": {"agree": 13, "disagree": 0, "too_close_to_tell": 2}, "mean_difference": 6.85, "mean_absolute_difference_as_percent_of_the_mean_size": 15.6, "mean_absolute_difference_in_changes_between_members_as_percent_of_their_mean_size": 33.2}}}, {"quantity": "the path's highest free energy above the separate reactants at 25 °C, in kJ/mol", "methods_and_checks": ["Each cluster is a free molecule, whose name gives the bond that breaks after a dash, or as atoms 1 and 2 of its SMILES, and one step's rate isn't a film's etch rate. The functionals' values are def2-TZVPD single points by PySCF 2.15.1, in SMD water unless another continuum is named, on B3LYP-D4's structures, which a learned potential proposed, and with B3LYP-D4's vibrations. Any CCSD(T) is Psi4 1.11's DLPNO, with MP2's correction to the basis limit and ωB97M-V's solvation. The separate reactants are the cluster alone, and the etchant with its waters, each at 1 mol/L but for water, which is pure. Every method's barrier is along the path whose top is the lowest found by ωB97M-V, though it may start from a minimum beside that path, and every method's highest free energy is on that same path, which needn't be the lowest by the other methods. These calculations missed their check against measurements. ωB97M-V's barriers are 13 kJ/mol (17%) off on average for molecules in water, and order 49 of 53 clearly different pairs rightly, but its differences are about as far off as the measured ones are large. Against films' etch rates it's 27 kJ/mol (30%) off for Si, Ge and their compounds, and 44 (54%) too low for metals' oxides. It orders only 24 of 35 clear pairs of films rightly, and wrongly makes nitride faster than silica in dilute HF, and Ge slower than Si in H₂O₂.", "The continuum alone hydrates a small ion too weakly, so with few waters the separate reactants lie too high, by tens of kJ/mol where there are none, and the levels above them are too low. The barrier can still be much higher, with so little water to carry a proton or hydrate the group that leaves.", {"for": ["Sn(OH)₃–OSn(OH)₃", "Ti(OH)₃–OTi(OH)₃", "Zr(OH)₃–OZr(OH)₃", "Hf(OH)₃–OHf(OH)₃"], "about": "A metal starts with at most four neighbours here, fewer than it has in many solids, and so may react far more easily than its film. Its levels include its uptake of water, which is taken to be fast, so they aren't like for like with a nonmetal's. It can take up only the case's own few waters, which it shares with any second metal, so it may still have too few."}], "members": [{"member": "Si(OH)₃–OSi(OH)₃", "ωB97M-V": 27.7, "PBE0-D3(BJ)": 30.7, "r²SCAN-D4": 23.2, "LC-ωPBE-D3(BJ)": 36.5, "CCSD(T)": 30.2, "ωB97M-V in C-PCM": 27.5}, {"member": "Ge(OH)₃–OGe(OH)₃", "ωB97M-V": 18.0, "PBE0-D3(BJ)": 19.3, "r²SCAN-D4": 7.5, "LC-ωPBE-D3(BJ)": 27.6, "ωB97M-V in C-PCM": 10.8}, {"member": "Sn(OH)₃–OSn(OH)₃", "ωB97M-V": -16.8, "PBE0-D3(BJ)": -12.8, "r²SCAN-D4": -30.5, "LC-ωPBE-D3(BJ)": -12.6, "ωB97M-V in C-PCM": -30.9}, {"member": "Ti(OH)₃–OTi(OH)₃", "ωB97M-V": 10.1, "PBE0-D3(BJ)": 19.8, "r²SCAN-D4": 0.8, "LC-ωPBE-D3(BJ)": 22.5, "ωB97M-V in C-PCM": 4.9}, {"member": "Zr(OH)₃–OZr(OH)₃", "ωB97M-V": 11.5, "PBE0-D3(BJ)": 12.7, "r²SCAN-D4": 0.2, "LC-ωPBE-D3(BJ)": 13.2, "ωB97M-V in C-PCM": -4.7}, {"member": "Hf(OH)₃–OHf(OH)₃", "ωB97M-V": -7.2, "PBE0-D3(BJ)": -1.0, "r²SCAN-D4": -16.3, "LC-ωPBE-D3(BJ)": -0.7, "ωB97M-V in C-PCM": -19.1}], "agreement": {"margin": 4.0, "all methods": {"on_each_member's_sign": {"agree": 3, "disagree": 1, "too_close_to_tell": 2}, "on_each_pair's_order": {"agree": 13, "disagree": 0, "too_close_to_tell": 2}}, "PBE0-D3(BJ) against ωB97M-V": {"on_each_member's_sign": {"agree": 5, "disagree": 0, "too_close_to_tell": 1}, "on_each_pair's_order": {"agree": 13, "disagree": 0, "too_close_to_tell": 2}, "mean_difference": 4.23, "mean_absolute_difference_as_percent_of_the_mean_size": 27.8, "mean_absolute_difference_in_changes_between_members_as_percent_of_their_mean_size": 19.4}, "r²SCAN-D4 against ωB97M-V": {"on_each_member's_sign": {"agree": 4, "disagree": 0, "too_close_to_tell": 2}, "on_each_pair's_order": {"agree": 14, "disagree": 0, "too_close_to_tell": 1}, "mean_difference": -9.73, "mean_absolute_difference_as_percent_of_the_mean_size": 64.0, "mean_absolute_difference_in_changes_between_members_as_percent_of_their_mean_size": 18.0}, "LC-ωPBE-D3(BJ) against ωB97M-V": {"on_each_member's_sign": {"agree": 5, "disagree": 0, "too_close_to_tell": 1}, "on_each_pair's_order": {"agree": 14, "disagree": 0, "too_close_to_tell": 1}, "mean_difference": 7.2, "mean_absolute_difference_as_percent_of_the_mean_size": 47.3, "mean_absolute_difference_in_changes_between_members_as_percent_of_their_mean_size": 24.0}, "ωB97M-V in C-PCM against ωB97M-V": {"on_each_member's_sign": {"agree": 5, "disagree": 1}, "on_each_pair's_order": {"agree": 14, "disagree": 0, "too_close_to_tell": 1}, "mean_difference": -9.13, "mean_absolute_difference_as_percent_of_the_mean_size": 60.0, "mean_absolute_difference_in_changes_between_members_as_percent_of_their_mean_size": 37.2}}}]}